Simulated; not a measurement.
{"series": "Paramagnetic pairs with a vacancy of O in hexagonal La₂O₃, at the charge +1", "what_changes": "its partner (a small v is a vacancy)", "about": "These values are gathered from the members' own records, and the series may have further members that aren't given here. A pair of members is compared in the methods that have both. The methods disagree on it if two put it in opposite orders, each by more than any stated margin, and it's otherwise too close to tell if one is within that margin. Signs are counted likewise. A percentage is null where the mean size is within the margin. Agreement between methods doesn't show that they're right.", "quantities": [{"quantity": "the principal hyperfine coupling of ¹³⁹La, for the shell and along the axis where it's largest in HSE06, in MHz", "methods_and_checks": ["These are calculated by DFT in VASP, in HSE06, a dielectric-dependent PBE0, r²SCAN and PBEsol, all at HSE06's static structure, with no spin–orbit coupling. Even in the hybrids, a small isotropic part can be off by tens of per cent or more for that reason, as each record's tests on radicals show. Each cell has one k-point. For the same spin density a coupling goes as 1/S. Against measured couplings, HSE06's median error in size was 7% for nuclei other than transition-metal guests' own, which passed our check, and 39% for those, which missed it: d³ and d⁵ ions were too small, and the d⁷ and d⁸ ions of Co, Ni and Cu too large."], "members": [{"member": "Al_La, S = 1/2", "note": "on site 1 of O's 2 kinds (6 La at a mean 2.73 Å in the crystal)", "HSE06": 293.0, "DD-PBE0": 292.0, "r²SCAN": 315.0}, {"member": "Y_La, S = 1/2", "note": "on site 1 of O's 2 kinds (6 La at a mean 2.73 Å in the crystal)", "HSE06": 173.0, "DD-PBE0": 173.0, "r²SCAN": 191.0}, {"member": "v_O, S = 1/2", "note": "on site 1 of O's 2 kinds (6 La at a mean 2.73 Å in the crystal) and site 2 of O's 2 kinds (4 La at a mean 2.39 Å in the crystal)", "HSE06": 266.0, "DD-PBE0": 265.0, "r²SCAN": 282.0}]}, {"quantity": "the principal hyperfine coupling of ¹⁷O, for the shell and along the axis where it's largest in HSE06, in MHz", "methods_and_checks": ["These are calculated by DFT in VASP, in HSE06, a dielectric-dependent PBE0, r²SCAN and PBEsol, all at HSE06's static structure, with no spin–orbit coupling. Even in the hybrids, a small isotropic part can be off by tens of per cent or more for that reason, as each record's tests on radicals show. Each cell has one k-point. For the same spin density a coupling goes as 1/S. Against measured couplings, HSE06's median error in size was 7% for nuclei other than transition-metal guests' own, which passed our check, and 39% for those, which missed it: d³ and d⁵ ions were too small, and the d⁷ and d⁸ ions of Co, Ni and Cu too large."], "members": [{"member": "Al_La, S = 1/2", "note": "on site 1 of O's 2 kinds (6 La at a mean 2.73 Å in the crystal)", "HSE06": -10.2, "DD-PBE0": -10.3, "r²SCAN": -11.0, "PBEsol": -10.2}, {"member": "Y_La, S = 1/2", "note": "on site 1 of O's 2 kinds (6 La at a mean 2.73 Å in the crystal)", "HSE06": -8.96, "DD-PBE0": -8.94, "r²SCAN": -10.3, "PBEsol": -7.11}, {"member": "v_O, S = 1/2", "note": "on site 1 of O's 2 kinds (6 La at a mean 2.73 Å in the crystal) and site 2 of O's 2 kinds (4 La at a mean 2.39 Å in the crystal)", "HSE06": -7.7, "DD-PBE0": -7.64, "r²SCAN": -8.53, "PBEsol": -6.7}], "agreement": {"margin": 1.0, "all methods": {"on_each_member's_sign": {"agree": 3, "disagree": 0}, "on_each_pair's_order": {"agree": 1, "disagree": 0, "too_close_to_tell": 2}}, "DD-PBE0 against HSE06": {"on_each_member's_sign": {"agree": 3, "disagree": 0}, "on_each_pair's_order": {"agree": 3, "disagree": 0}, "mean_difference": -0.00667, "mean_absolute_difference_as_percent_of_the_mean_size": 0.7, "mean_absolute_difference_in_changes_between_members_as_percent_of_their_mean_size": 6.4}, "r²SCAN against HSE06": {"on_each_member's_sign": {"agree": 3, "disagree": 0}, "on_each_pair's_order": {"agree": 2, "disagree": 0, "too_close_to_tell": 1}, "mean_difference": -0.99, "mean_absolute_difference_as_percent_of_the_mean_size": 11.1, "mean_absolute_difference_in_changes_between_members_as_percent_of_their_mean_size": 21.6}, "PBEsol against HSE06": {"on_each_member's_sign": {"agree": 3, "disagree": 0}, "on_each_pair's_order": {"agree": 2, "disagree": 0, "too_close_to_tell": 1}, "mean_difference": 0.95, "mean_absolute_difference_as_percent_of_the_mean_size": 10.6, "mean_absolute_difference_in_changes_between_members_as_percent_of_their_mean_size": 74.0}}}]}